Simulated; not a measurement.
{"series": "The (0001) films of Ru (hcp), with O on the upper face", "what_changes": "the thickness", "about": "These values are gathered from the members' own records, and the series may have further members that aren't given here. A pair of members is compared in the methods that have both. The methods disagree on it if two put it in opposite orders, each by more than any stated margin, and it's otherwise too close to tell if one is within that margin. Signs are counted likewise. A percentage is null where the mean size is within the margin. Agreement between methods doesn't show that they're right.", "quantities": [{"quantity": "the ballistic conductance per area along [11-20], in 1/(fΩ m²)", "methods_and_checks": ["Plane-wave DFT in VASP, for perfect, free-standing cuts through the crystal, relaxed in r²SCAN, and scaled to each other method's lattice. The cover has one atom in every 2 repeats of the bare film, or 7.9 per nm². It's perfectly ordered, so it changes the bands but scatters nothing. Its atoms lie 2.7 Å apart, in rows that are 4.7 Å apart and run at 60° to [11-20] and 30° to [1-100]. Sizes are nominal. The ballistic conductance counts the open channels at 300 K, and isn't a resistivity. It hasn't been checked against measurements."], "members": [{"member": "0.64 nm, of Ru6O", "r²SCAN": 1.21, "PBEsol": 1.24, "RPBE": 1.21}, {"member": "1.07 nm, of Ru10O", "r²SCAN": 1.22, "PBEsol": 1.25, "RPBE": 1.22}, {"member": "1.71 nm, of Ru16O", "r²SCAN": 1.21, "PBEsol": 1.23, "RPBE": 1.19}, {"member": "2.99 nm, of Ru28O", "r²SCAN": 1.29, "PBEsol": 1.3, "RPBE": 1.27}], "agreement": {"margin": 0.04, "all methods": {"on_each_member's_sign": {"agree": 4, "disagree": 0}, "on_each_pair's_order": {"agree": 3, "disagree": 0, "too_close_to_tell": 3}}, "PBEsol against r²SCAN": {"on_each_member's_sign": {"agree": 4, "disagree": 0}, "on_each_pair's_order": {"agree": 3, "disagree": 0, "too_close_to_tell": 3}, "mean_difference": 0.0225, "mean_absolute_difference_as_percent_of_the_mean_size": 1.8, "mean_absolute_difference_in_changes_between_members_as_percent_of_their_mean_size": 28.0}, "RPBE against r²SCAN": {"on_each_member's_sign": {"agree": 4, "disagree": 0}, "on_each_pair's_order": {"agree": 3, "disagree": 0, "too_close_to_tell": 3}, "mean_difference": -0.01, "mean_absolute_difference_as_percent_of_the_mean_size": 0.8, "mean_absolute_difference_in_changes_between_members_as_percent_of_their_mean_size": 32.0}}}, {"quantity": "the ballistic conductance per area along [1-100], in 1/(fΩ m²)", "methods_and_checks": ["Plane-wave DFT in VASP, for perfect, free-standing cuts through the crystal, relaxed in r²SCAN, and scaled to each other method's lattice. The cover has one atom in every 2 repeats of the bare film, or 7.9 per nm². It's perfectly ordered, so it changes the bands but scatters nothing. Its atoms lie 2.7 Å apart, in rows that are 4.7 Å apart and run at 60° to [11-20] and 30° to [1-100]. Sizes are nominal. The ballistic conductance counts the open channels at 300 K, and isn't a resistivity. It hasn't been checked against measurements."], "members": [{"member": "0.64 nm, of Ru6O", "r²SCAN": 1.3, "PBEsol": 1.35, "RPBE": 1.31}, {"member": "1.07 nm, of Ru10O", "r²SCAN": 1.35, "PBEsol": 1.37, "RPBE": 1.33}, {"member": "1.71 nm, of Ru16O", "r²SCAN": 1.29, "PBEsol": 1.31, "RPBE": 1.27}, {"member": "2.99 nm, of Ru28O", "r²SCAN": 1.33, "PBEsol": 1.35, "RPBE": 1.31}], "agreement": {"margin": 0.04, "all methods": {"on_each_member's_sign": {"agree": 4, "disagree": 0}, "on_each_pair's_order": {"agree": 1, "disagree": 0, "too_close_to_tell": 5}}, "PBEsol against r²SCAN": {"on_each_member's_sign": {"agree": 4, "disagree": 0}, "on_each_pair's_order": {"agree": 1, "disagree": 0, "too_close_to_tell": 5}, "mean_difference": 0.0275, "mean_absolute_difference_as_percent_of_the_mean_size": 2.1, "mean_absolute_difference_in_changes_between_members_as_percent_of_their_mean_size": null}, "RPBE against r²SCAN": {"on_each_member's_sign": {"agree": 4, "disagree": 0}, "on_each_pair's_order": {"agree": 1, "disagree": 0, "too_close_to_tell": 5}, "mean_difference": -0.0125, "mean_absolute_difference_as_percent_of_the_mean_size": 1.3, "mean_absolute_difference_in_changes_between_members_as_percent_of_their_mean_size": null}}}, {"quantity": "the adsorption energy over half a molecule, in eV", "methods_and_checks": ["Plane-wave DFT in VASP, for perfect, free-standing cuts through the crystal, relaxed in r²SCAN, and scaled to each other method's lattice. The cover has one atom in every 2 repeats of the bare film, or 7.9 per nm². It's perfectly ordered, so it changes the bands but scatters nothing. Its atoms lie 2.7 Å apart, in rows that are 4.7 Å apart and run at 60° to [11-20] and 30° to [1-100]. Sizes are nominal. The ballistic conductance counts the open channels at 300 K, and isn't a resistivity. It hasn't been checked against measurements."], "members": [{"member": "0.64 nm, of Ru6O", "r²SCAN": -2.7, "PBEsol": -2.77, "RPBE": -2.24}, {"member": "1.07 nm, of Ru10O", "r²SCAN": -2.89, "PBEsol": -2.97, "RPBE": -2.42}, {"member": "1.71 nm, of Ru16O", "r²SCAN": -2.83, "PBEsol": -2.91, "RPBE": -2.37}, {"member": "2.99 nm, of Ru28O", "r²SCAN": -2.84, "PBEsol": -2.91, "RPBE": -2.37}], "agreement": {"margin": 0.03, "all methods": {"on_each_member's_sign": {"agree": 4, "disagree": 0}, "on_each_pair's_order": {"agree": 5, "disagree": 0, "too_close_to_tell": 1}}, "PBEsol against r²SCAN": {"on_each_member's_sign": {"agree": 4, "disagree": 0}, "on_each_pair's_order": {"agree": 5, "disagree": 0, "too_close_to_tell": 1}, "mean_difference": -0.075, "mean_absolute_difference_as_percent_of_the_mean_size": 2.7, "mean_absolute_difference_in_changes_between_members_as_percent_of_their_mean_size": 6.9}, "RPBE against r²SCAN": {"on_each_member's_sign": {"agree": 4, "disagree": 0}, "on_each_pair's_order": {"agree": 5, "disagree": 0, "too_close_to_tell": 1}, "mean_difference": 0.465, "mean_absolute_difference_as_percent_of_the_mean_size": 16.5, "mean_absolute_difference_in_changes_between_members_as_percent_of_their_mean_size": 6.9}}}]}